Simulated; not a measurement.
{"formula": "K4RaU3O12", "space_group": "R-3m", "property": "Bader charges", "method": {"name": "r²SCAN, with Bader's analysis of the density", "program": "our DFT code", "known_error": "In our tests on over 100 crystals, our DFT code's and VASP's mean charges of an element differed by 0.01 e in the median, and by about 0.3 e at most, in perchlorates, where our DFT code's match a calculation with all the electrons."}, "notes": ["Sites are numbered by element in the order of the structure's list, and are given only where an element's atoms differ by 0.05 e or more.", "A Bader charge is not an oxidation state: in a salt it's usually smaller, and in an alloy it also counts how the atoms share the space.", "Our own script averages the atoms' charges, and gives any maximum of the density on a bond between two like atoms of a non-metal or metalloid to those atoms.", "The values leave out spin–orbit coupling.", "The remaining notes are on the crystal's structure and ground state.", "Nearly all the compounds of Ra from which the hull is built are copies of like elements' compounds, so a missing competing phase is likelier than usual.", "Where empty 5f levels set the gap, that in r²SCAN can be far narrower than a hybrid functional's, and we haven't tested it against measurement.", "With spin–orbit coupling a gap in r²SCAN is usually too narrow, so it needn't be nearer the real one than the gap without."], "values": {"mean_charges_e": {"K": 0.87, "Ra": 1.66, "U": 2.97, "O": -1.17}, "charges_of_unlike_sites_e": {"O1": -1.23, "O2": -1.11}, "mean_basin_volumes_Å3": {"K": 19.5, "Ra": 26.7, "U": 14.4, "O": 16.2}}, "structure": {"cell": {"a": 12.35, "c": 7.775}, "sites": [["K", "3a", 0, 0, 0], ["K", "9d", 0.5, 0, 0.5], ["Ra", "3b", 0, 0, 0.5], ["U", "9e", 0.5, 0, 0], ["O", "18g", 0.249, 0, 0.5], ["O", "18h", 0.0916, 0.9084, 0.2041]], "relaxed_in": "r²SCAN", "starting_structure": "a guess, made by putting other elements into another crystal's structure, with its cell estimated from like compounds, by learned potentials and a fit to DFT's volumes"}, "ground_state": {"method": "r²SCAN", "program": "our DFT code", "energy_above_hull_meV_per_atom": 4, "magnetic_order": "none"}, "run_times": {"this_property": ["Our DFT code, r²SCAN single point with Bader charges (20 atoms, 5×5×5 k-mesh): 74 s on 4 vCPUs (Intel Xeon)."]}}